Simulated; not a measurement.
{"material": "Pnma SrRuO₃(100) on Ia-3 Gd₂O₃(110)", "family": "metals on semiconductors and insulators", "design": {"substrate": "Gd2O3", "film": "SrRuO3", "fit": 1}, "method": "One abrupt interface between two stoichiometric slabs in vacuum, at 0 K, with the film strained to the substrate. Indices are on the axes of each space group's standard setting. Each crystal was relaxed beforehand in r²SCAN+rVV10 in VASP. The learned potential PET-MAD ranked its faces and endings, and with D3 chose the arrangement, and but for magnetic metals and some other magnets set the film's thinning and inner displacements and each slab's far face, which DFT holds as they are. r²SCAN+rVV10 in our DFT code (PAW, 480 eV, dipole correction) relaxed up to 6 Å on each side of the interface, and the same atoms of each slab alone, for up to three pairs of endings. The values are those of the pair with the highest work of separation less the cost of its two cuts, which is the potential's less what the bare slabs gain in DFT. Band edges are those of the unstrained bulk crystals in HSE06, plus any spin–orbit shift from r²SCAN in VASP, lined up by the atoms' potentials in each slab's middle, and followed to the interface along any field there.", "check_against_measurements": {"summary": "The barriers were compared with published measurements on 249 pairs, whatever face was measured and with a pair's two barriers related by its measured gap, and were 0.45 eV off for electrons and 0.53 for holes (root mean square), with the largest misses on wide gaps. Their differences between two substrates under one metal beat predicting none, though for electrons only narrowly without the gaps of over 5 eV, but those between two metals on one substrate didn't: they were 0.44 eV off against 0.38, though 70% of those measured at 0.2 eV or more had the right sign. The works were compared with those of 62 pairs, mostly from liquid drops on ceramics or glass and then raised by 28% (the median by which the solid metals' calculated surface energies exceed their liquids' measured surface tensions), and were 0.76 J/m² too high on average, most of all on nitrides, SiC and diamond, and their differences were worse than predicting none (1.04 against 0.54 J/m²). The dipole is unchecked. Where two metals' barriers were calculated to differ by 0.65 eV or more, the measured difference was typically a third of that, so a ranking of metals is the calculation's, and may not hold in real contacts. The 25 electron barriers that were calculated at 0.6 eV or less, with 1.5 eV or more for holes, were 0.5 eV too low on average. About a fifth of the library was added after this comparison: most of its magnets, ordered alloys and semimetals, every crystal of over 24 atoms, and those with Pr, Nd or a noble gas. Eleven electron barriers with those metals, seven of them Cr's, were then 0.77 eV off, or 0.43 without Cr on BN, which was 2.2 eV too low. Three more were stopped unfinished.", "properties": {"electron barrier": {"bar": "missed, with an error in a change of substrate of 0.63 eV, against a bar of 0.40 and 1.31 for predicting no change", "least_change_taken_as_resolved": "0.65 eV"}, "hole barrier": {"bar": "missed, with an error in a change of substrate of 0.80 eV, against a bar of 0.40 and 1.71 for predicting no change", "least_change_taken_as_resolved": "0.8 eV"}}, "failed": {"a barrier's change between two metals on one substrate": "an error of 0.44 eV, against a bar of 0.40 and 0.38 for predicting no change", "work of separation": "an error in a change of 1.04 J/m², against a bar of 0.45 and 0.54 for predicting no change"}}, "known_limit": "Against measurements of liquid metals on crystals with a gap, this method's works of separation did worse than predicting no change. They are those of ideal, clean faces, and can be many times the measured ones, above all on diamond, SiC and nitrides. Where our DFT code holds a lanthanide's 4f shell in the core, it uses pslibrary's PAW files with an added f projector. That projector was set by agreement with VASP, so a repeat in VASP isn't wholly independent.", "warnings": ["The 4f electrons of Gd are held in the core, as for a trivalent atom, by pslibrary's PAW files with an added f projector that was set by agreement with VASP.", "Only those faces of Gd₂O₃ that have small cells were tried, so it may have one of lower energy.", "Nothing tests how far the two crystals would react in time, or whether this interface could be grown. Other faces, endings or oxygen contents can give very different values."], "caution": "Some of these results are doubtful; see the notes after them.", "substrate": {"formula": "Gd2O3", "space_group": "Ia-3", "lattice_lengths_A": [10.717, 10.717, 10.717], "face": "(110)", "cells_in_the_ending": 1, "outer_planes_before_relaxing": "Gd₃O₃, GdO₃ at 0.4 Å, GdO₃ at 1.9 Å, Gd₃O₂ at 2.2 Å", "on_the_relaxed_bare_face": "each element's outermost atom lies at a depth of 0.0 Å for O and 0.0 Å for Gd", "hse06_gap_eV": 5.39, "r2scan_rvv10_gap_without_spin_orbit_coupling_eV": 4.34, "spin_orbit_coupling_included": true, "bare_ionisation_energy_eV": 5.69, "bare_electron_affinity_eV": 0.3}, "film": {"formula": "SrRuO3", "space_group": "Pnma", "lattice_lengths_A": [5.531, 7.848, 5.568], "face": "(100)", "cells_in_the_ending": 1, "outer_planes_before_relaxing": "SrRu₂O₂, O₂ at 1.2 Å, O₂ at 1.6 Å, Sr₂Ru₂O₂ at 2.8 Å (the cut goes through a plane of Sr₂Ru₂O₂, and leaves it partly filled, with SrRu₂O₂)", "on_the_relaxed_bare_face": "each element's outermost atom lies at a depth of 0.0 Å for O, 0.4 Å for Ru and 0.8 Å for Sr", "note": "The lattice lengths are the unstrained crystal's, and the bare levels the strained film's.", "bare_work_function_eV": 3.42}, "fit": "2 cells of SrRuO₃(100) on 1 of Gd₂O₃(110), with [01-1] along [1-1-1], in 81.2 Å² and 200 atoms; the film is strained by −3.4% and −3.8% in the plane and +4.0% along its normal", "values": {"electron_barrier_eV": 1.63, "hole_barrier_eV": 3.76, "work_of_separation_J_per_m2": 1.75, "shortest_distance_across_A": 2.18, "interface_dipole_eV": 1.5}, "standard_errors": {"work_of_separation_J_per_m2": 0.02, "electron_barrier_eV": 0.1, "hole_barrier_eV": 0.1}, "definitions": {"electron_barrier_eV": "The substrate's conduction edge less the Fermi level.", "hole_barrier_eV": "The Fermi level less the substrate's valence edge.", "work_of_separation_J_per_m2": "The energy to part the interface into two relaxed slabs, with the film still strained.", "shortest_distance_across_A": "The shortest distance between an atom of the substrate and one of the film.", "interface_dipole_eV": "How far joining raises the film's levels against the substrate's, from where a common vacuum level puts them.", "standard_errors": "Rough allowances for tied endings, a field in a slab, charge in r²SCAN's bands or a semimetal's gap on the k-mesh. They aren't statistical, and leave out the method's own error."}, "search": ["the learned potential PET-MAD, with D3's dispersion, relaxed 128 placings of 6 pairs of endings, and has a work of separation of 1.94 J/m² for this one", "Gd₂O₃ ends, before relaxing and in one cell of its face, in Gd₃O₃, GdO₃ at 0.4 Å, GdO₃ at 1.9 Å, Gd₃O₂ at 2.2 Å", "SrRuO₃ ends, before relaxing and in one cell of its face, in SrRu₂O₂, O₂ at 1.2 Å, O₂ at 1.6 Å, Sr₂Ru₂O₂ at 2.8 Å (the cut goes through a plane of Sr₂Ru₂O₂, and leaves it partly filled, with SrRu₂O₂)", "the potential has no spin, and was given Y in place of Gd", "in the search, ferromagnetic SrRuO₃ kept its bulk's structure throughout"], "other_endings": ["in the same DFT with Gd₂O₃ ending in GdO₃, Gd₃O₂ at 0.4 Å, O at 0.6 Å, Gd₃O₃ at 2.1 Å, which ranks 0.03 J/m² behind: electron barrier 1.43 eV, hole barrier 3.96 eV, dipole +1.49 eV and work of separation 1.72 J/m², with a bare ionisation energy of 5.90 eV for Gd₂O₃ and Ru–O nearest across (its joined cell's furthest atom, of Gd, moved 0.44 Å; less sure, for an unsettled relaxation)", "another pair of endings ties with the first, in this ranking or in the potential's alone, so its values could have come first", "1 more pair of endings gave no result in DFT"], "bonding": "shortest distance across 2.18 Å (O–Gd, the film's atom first); contacts within 1.17 times their covalent radii and 0.7 Å of both atoms' shortest: O–Gd 4.9 per nm² at 2.18–2.26 Å, Ru–O 4.9 per nm² at 2.26–2.34 Å, Sr–O 4.9 per nm² at 2.71–3.04 Å, Ru–Gd 7.4 per nm² at 2.79–2.91 Å", "structure": {"cell_A": [[9.281, 0.0, 0.0], [-3.094, 8.75, 0.0], [0.0, 0.0, 48.0]], "symbols": "O Gd O O Gd Gd O O Gd O Gd O O O Gd Gd O O O Gd O Gd O O Gd Gd O O Gd O Gd O O O Gd Gd O O O Gd O Gd O O Gd Gd O O Gd O Gd O O O Gd Gd O O O Gd O Gd O O Gd Gd O O Gd O Gd O O O Gd Gd O O O Gd O Gd O O Gd Gd O O Gd O Gd O O O Gd Gd O O O Gd Sr O O O O Sr O Ru Ru O Sr O O O O Sr O Ru Ru O Sr O O O O Sr O Ru Ru O Sr O O O O Sr O Ru Ru O Sr O O O O Sr O Ru Ru O Sr O O O O Sr O Ru Ru O Sr O O O O Sr O Ru Ru O Sr O O O O Sr O Ru Ru O Sr O O O O Sr O Ru Ru O Sr O O O O Sr O Ru Ru O", "substrate_atoms": 100, "positions_from_the_learned_potential_A": [[0.88, 4.3, 7.36], [4.34, 0.21, 7.56], [3.85, 2.33, 7.42], [6.72, 5.98, 7.59], [1.56, 2.26, 7.73], [4.66, 6.6, 7.75], [2.48, 7.08, 7.64], [-0.64, 2.02, 7.93], [-1.24, 4.23, 7.89], [2.29, 0.02, 7.96], [1.75, 5.41, 9.05], [5.31, 7.93, 9.26], [5.32, 0.85, 9.34], [4.09, 5.29, 9.33], [4.47, 3.04, 9.43], [-1.75, 7.35, 9.34], [6.68, 3.42, 9.56], [2.13, 3.16, 9.63], [-0.47, 5.47, 9.58], [7.56, 1.28, 9.66], [-0.74, 8.64, 10.98], [4.43, 6.73, 11.1], [2.1, 6.54, 11.05], [-0.47, 2.34, 11.23], [-1.54, 4.38, 11.31], [4.63, 0.0, 11.33], [6.66, 6.42, 11.37], [4.1, 2.22, 11.55], [1.75, 2.04, 11.54], [6.93, 0.08, 11.63], [-1.35, 7.52, 12.91], [6.68, 3.27, 12.99], [4.1, 5.64, 13.0], [-0.49, 5.32, 13.08], [1.74, 5.74, 13.15], [7.93, 1.37, 13.15], [2.08, 3.5, 13.22], [0.86, 7.94, 13.3], [0.86, 0.82, 13.32], [4.45, 3.42, 13.39], [3.95, 8.74, 14.73], [7.54, 4.51, 14.81], [-2.35, 6.8, 14.82], [3.83, 1.87, 14.95], [4.64, 6.56, 15.05], [1.55, 2.19, 15.05], [-0.74, 2.5, 15.14], [2.35, 6.32, 15.27], [1.74, 8.61, 15.28], [5.33, 4.38, 15.37], [7.93, 0.96, 16.7], [2.24, 3.55, 16.77], [-0.86, 5.19, 16.79], [1.01, 0.88, 16.87], [-1.74, 7.38, 16.94], [4.45, 3.01, 16.94], [0.49, 7.81, 17.01], [5.18, 7.49, 17.09], [5.7, 1.11, 17.11], [1.35, 5.61, 17.18], [5.45, 4.3, 18.52], [1.35, 2.32, 18.6], [8.27, 2.14, 18.61], [2.6, 6.7, 18.74], [4.64, 0.0, 18.83], [-1.55, 4.38, 18.83], [3.58, 2.05, 18.93], [-2.08, 6.61, 19.06], [4.83, 6.43, 19.07], [0.74, 4.45, 19.15], [4.84, 3.14, 20.42], [0.47, 7.65, 20.55], [1.02, 1.24, 20.54], [5.7, 0.93, 20.65], [7.92, 1.35, 20.61], [1.75, 5.75, 20.64], [5.17, 7.87, 20.83], [7.04, 3.54, 20.86], [3.96, 5.17, 20.9], [-1.77, 7.8, 20.88], [0.86, 4.36, 22.23], [4.41, 0.11, 22.33], [3.76, 2.35, 22.25], [6.86, 6.17, 22.44], [1.56, 2.18, 22.56], [4.6, 6.49, 22.63], [2.38, 6.92, 22.62], [-0.67, 1.99, 22.65], [-1.35, 4.21, 22.81], [-0.91, 8.74, 22.9], [1.7, 5.33, 24.05], [5.3, 7.86, 24.44], [5.34, 0.79, 24.32], [3.96, 5.2, 24.37], [4.45, 3.01, 24.25], [-1.79, 7.29, 24.24], [6.73, 3.25, 24.43], [2.07, 3.2, 24.66], [-0.48, 5.46, 24.6], [7.48, 1.1, 24.2], [4.7, 3.36, 40.64], [5.38, 7.97, 39.5], [5.73, 1.16, 39.5], [4.19, 5.54, 39.17], [6.93, 3.6, 39.17], [3.16, 7.74, 38.02], [-1.66, 7.48, 37.92], [0.05, 6.63, 37.9], [3.15, 4.44, 37.9], [1.77, 5.78, 37.88], [6.23, 5.52, 37.77], [5.2, 7.72, 36.63], [5.56, 0.91, 36.63], [4.01, 5.28, 36.29], [6.75, 3.35, 36.29], [7.78, 1.15, 35.15], [6.41, 5.78, 35.04], [4.69, 0.07, 35.02], [4.69, 6.63, 35.02], [2.98, 7.48, 35.0], [4.7, 3.36, 34.89], [5.38, 7.97, 33.75], [5.73, 1.16, 33.75], [4.19, 5.54, 33.41], [6.93, 3.6, 33.41], [3.16, 7.74, 32.27], [-1.66, 7.48, 32.17], [0.05, 6.63, 32.15], [3.15, 4.44, 32.15], [1.77, 5.78, 32.12], [6.23, 5.52, 32.02], [5.2, 7.72, 30.88], [5.56, 0.91, 30.88], [4.01, 5.28, 30.54], [6.75, 3.35, 30.54], [7.78, 1.15, 29.4], [6.41, 5.78, 29.29], [4.69, 0.07, 29.27], [4.69, 6.63, 29.27], [2.98, 7.48, 29.25], [4.7, 3.36, 29.14], [5.38, 7.97, 28.0], [5.73, 1.16, 28.0], [4.19, 5.54, 27.66], [6.93, 3.6, 27.66], [3.16, 7.74, 26.52], [-1.66, 7.48, 26.42], [0.05, 6.63, 26.39], [3.15, 4.44, 26.39], [1.77, 5.78, 26.37], [-1.48, 7.74, 40.64], [2.29, 3.6, 39.5], [-0.45, 5.54, 39.5], [1.09, 1.16, 39.17], [0.74, 7.97, 39.17], [0.06, 3.36, 38.02], [4.52, 3.11, 37.92], [6.24, 2.25, 37.9], [0.05, 0.07, 37.9], [7.96, 1.4, 37.88], [3.14, 1.15, 37.77], [2.11, 3.35, 36.63], [-0.63, 5.28, 36.63], [0.91, 0.91, 36.29], [0.56, 7.72, 36.29], [1.59, 5.52, 35.15], [3.32, 1.4, 35.04], [-1.49, 4.44, 35.02], [1.6, 2.25, 35.02], [-0.12, 3.11, 35.0], [-1.48, 7.74, 34.89], [2.29, 3.6, 33.75], [-0.45, 5.54, 33.75], [1.09, 1.16, 33.41], [0.74, 7.97, 33.41], [0.06, 3.36, 32.27], [4.52, 3.11, 32.17], [6.24, 2.25, 32.15], [0.05, 0.07, 32.15], [7.96, 1.4, 32.12], [3.14, 1.15, 32.02], [2.11, 3.35, 30.88], [-0.63, 5.28, 30.88], [0.91, 0.91, 30.54], [0.56, 7.72, 30.54], [1.59, 5.52, 29.4], [3.32, 1.4, 29.29], [-1.49, 4.44, 29.27], [1.6, 2.25, 29.27], [-0.12, 3.11, 29.25], [-1.48, 7.74, 29.14], [2.29, 3.6, 28.0], [-0.45, 5.54, 28.0], [1.09, 1.16, 27.66], [0.74, 7.97, 27.66], [0.06, 3.36, 26.52], [4.52, 3.11, 26.42], [6.24, 2.25, 26.39], [0.05, 0.07, 26.39], [7.96, 1.4, 26.37]], "relaxed_positions_A": [[0.88, 4.3, 7.36], [4.34, 0.21, 7.56], [3.85, 2.33, 7.42], [6.72, 5.98, 7.59], [1.56, 2.26, 7.73], [4.66, 6.6, 7.75], [2.48, 7.08, 7.64], [-0.64, 2.02, 7.93], [-1.24, 4.23, 7.89], [2.29, 0.02, 7.96], [1.75, 5.41, 9.05], [5.31, 7.93, 9.26], [5.32, 0.85, 9.34], [4.09, 5.29, 9.33], [4.47, 3.04, 9.43], [-1.75, 7.35, 9.34], [6.68, 3.42, 9.56], [2.13, 3.16, 9.63], [-0.47, 5.47, 9.58], [7.56, 1.28, 9.66], [-0.74, 8.64, 10.98], [4.43, 6.73, 11.1], [2.1, 6.54, 11.05], [-0.47, 2.34, 11.23], [-1.54, 4.38, 11.31], [4.63, 0.0, 11.33], [6.66, 6.42, 11.37], [4.1, 2.22, 11.55], [1.75, 2.04, 11.54], [6.93, 0.08, 11.63], [-1.35, 7.52, 12.91], [6.68, 3.27, 12.99], [4.1, 5.64, 13.0], [-0.49, 5.32, 13.08], [1.74, 5.74, 13.15], [7.93, 1.37, 13.15], [2.08, 3.5, 13.22], [0.86, 7.94, 13.3], [0.86, 0.82, 13.32], [4.45, 3.42, 13.39], [3.95, 8.74, 14.73], [7.54, 4.51, 14.81], [-2.35, 6.8, 14.82], [3.83, 1.87, 14.95], [4.64, 6.56, 15.05], [1.55, 2.19, 15.05], [-0.74, 2.5, 15.14], [2.35, 6.32, 15.27], [1.74, 8.61, 15.28], [5.33, 4.38, 15.37], [7.93, 0.96, 16.7], [2.24, 3.55, 16.77], [-0.86, 5.19, 16.79], [1.01, 0.88, 16.87], [-1.74, 7.38, 16.94], [4.45, 3.01, 16.94], [0.49, 7.81, 17.01], [5.18, 7.49, 17.09], [5.7, 1.11, 17.11], [1.35, 5.61, 17.18], [5.45, 4.3, 18.52], [1.35, 2.32, 18.6], [8.27, 2.14, 18.61], [2.6, 6.7, 18.74], [4.64, 0.0, 18.83], [-1.55, 4.38, 18.83], [3.58, 2.05, 18.93], [-2.08, 6.61, 19.06], [4.83, 6.43, 19.07], [0.74, 4.45, 19.15], [4.84, 3.13, 20.48], [0.47, 7.64, 20.56], [1.02, 1.26, 20.57], [5.7, 0.93, 20.67], [7.93, 1.36, 20.66], [1.75, 5.75, 20.7], [5.17, 7.86, 20.85], [7.04, 3.56, 20.89], [3.96, 5.18, 20.91], [-1.77, 7.79, 20.97], [0.83, 4.37, 22.27], [4.4, 0.11, 22.4], [3.76, 2.36, 22.31], [6.9, 6.21, 22.53], [1.54, 2.19, 22.68], [4.63, 6.46, 22.73], [2.4, 6.92, 22.63], [-0.7, 1.99, 22.71], [-1.38, 4.22, 22.93], [-0.91, 8.73, 22.97], [1.72, 5.37, 24.11], [5.28, 7.81, 24.57], [5.3, 0.73, 24.41], [3.97, 5.15, 24.43], [4.42, 2.94, 24.41], [-1.79, 7.31, 24.45], [6.68, 3.25, 24.52], [2.03, 3.22, 24.76], [-0.48, 5.46, 24.78], [7.46, 1.06, 24.3], [4.68, 3.32, 40.63], [5.36, 7.93, 39.49], [5.71, 1.12, 39.49], [4.16, 5.49, 39.15], [6.9, 3.56, 39.15], [3.13, 7.69, 38.01], [-1.69, 7.44, 37.91], [0.03, 6.59, 37.88], [3.12, 4.4, 37.88], [1.75, 5.73, 37.86], [6.21, 5.48, 37.76], [5.18, 7.68, 36.62], [5.53, 0.86, 36.62], [3.98, 5.24, 36.28], [6.72, 3.3, 36.28], [7.75, 1.1, 35.14], [6.39, 5.73, 35.03], [4.67, 0.02, 35.01], [4.67, 6.59, 35.01], [2.95, 7.44, 34.99], [4.68, 3.32, 34.88], [5.36, 7.93, 33.74], [5.71, 1.12, 33.74], [4.16, 5.49, 33.4], [6.9, 3.56, 33.4], [3.13, 7.69, 32.26], [-1.69, 7.44, 32.15], [0.03, 6.59, 32.13], [3.12, 4.4, 32.13], [1.75, 5.73, 32.11], [6.21, 5.48, 32.01], [5.15, 7.66, 30.86], [5.55, 0.82, 30.89], [3.96, 5.23, 30.54], [6.72, 3.27, 30.53], [7.76, 1.08, 29.57], [6.4, 5.74, 29.44], [4.68, 0.09, 29.25], [4.69, 6.56, 29.21], [2.93, 7.42, 29.14], [4.7, 3.38, 29.05], [5.31, 8.04, 28.08], [5.87, 1.16, 28.09], [4.26, 5.53, 27.6], [6.92, 3.75, 27.57], [3.27, 7.78, 26.7], [-1.81, 7.27, 26.71], [0.07, 6.73, 26.56], [3.16, 4.4, 26.44], [1.83, 5.93, 26.28], [-1.51, 7.69, 40.63], [2.26, 3.56, 39.49], [-0.48, 5.49, 39.49], [1.07, 1.12, 39.15], [0.72, 7.93, 39.15], [0.04, 3.32, 38.01], [4.5, 3.06, 37.91], [6.22, 2.21, 37.88], [0.03, 0.02, 37.88], [7.93, 1.36, 37.86], [3.11, 1.1, 37.76], [2.08, 3.3, 36.62], [-0.66, 5.24, 36.62], [0.89, 0.86, 36.28], [0.54, 7.68, 36.28], [1.57, 5.48, 35.14], [3.29, 1.36, 35.03], [-1.52, 4.4, 35.01], [1.58, 2.21, 35.01], [-0.14, 3.06, 34.99], [-1.51, 7.69, 34.88], [2.26, 3.56, 33.74], [-0.48, 5.49, 33.74], [1.07, 1.12, 33.4], [0.72, 7.93, 33.4], [0.04, 3.32, 32.26], [4.5, 3.06, 32.15], [6.22, 2.21, 32.13], [0.03, 0.02, 32.13], [7.93, 1.36, 32.11], [3.11, 1.1, 32.01], [2.03, 3.32, 30.89], [-0.66, 5.21, 30.87], [0.88, 0.88, 30.55], [0.55, 7.68, 30.55], [1.56, 5.49, 29.57], [3.33, 1.43, 29.48], [-1.54, 4.41, 29.21], [1.62, 2.25, 29.23], [-0.17, 3.02, 29.11], [-1.49, 7.71, 29.17], [2.23, 3.74, 28.08], [-0.36, 5.51, 28.12], [1.29, 1.21, 27.63], [0.72, 8.11, 27.67], [0.12, 3.54, 26.65], [4.29, 2.77, 26.63], [6.19, 2.32, 26.53], [0.18, 0.13, 26.6], [8.09, 1.52, 26.33]], "largest_force_eV_per_A": 0.06}, "notes_on_the_results": {"warnings": ["Relaxation hadn't settled in the joined cell (0.06 eV/Å)."]}, "run_times": ["structure search with the learned potential PET-MAD and D3 (200 atoms): 939 s on 16 vCPUs (AMD EPYC).", "r²SCAN+rVV10 potentials and edges of a bulk crystal in our DFT code (40 atoms): 15 s on 16 vCPUs (AMD EPYC).", "HSE06 band edges of a bulk crystal in our DFT code (40 atoms): 206 s on 60 vCPUs (AMD EPYC).", "r²SCAN+rVV10 relaxation of a slab in our DFT code, 8 runs (100 to 200 atoms): 180 to 12,512 s each on 16 vCPUs (AMD EPYC, Intel Xeon).", "r²SCAN+rVV10 single point of a slab in our DFT code, 2 runs (200 atoms): 1,613 to 2,931 s each on 60 vCPUs (AMD EPYC).", "r²SCAN+rVV10 single point of a slab in our DFT code, 2 runs (100 atoms): 192 to 362 s each on 16 vCPUs (AMD EPYC).", "r²SCAN+rVV10 relaxation of a slab in our DFT code, 4 runs (100 atoms): 225 to 545 s each on 16 vCPUs (AMD EPYC).", "r²SCAN+rVV10 single point of a slab in our DFT code, 2 runs (100 atoms): 249 to 342 s each on 16 vCPUs (AMD EPYC).", "r²SCAN+rVV10 relaxation of a slab in our DFT code (200 atoms): 4,105 s on 60 vCPUs (AMD EPYC)."]}